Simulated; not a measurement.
{"title": "I dissolved in orthorhombic MoN, between its sites and at its vacancies", "series": ["I in conducting nitrides, at vacancies", "I in conducting nitrides, between the sites", "Light impurities in orthorhombic MoN, at Mo vacancies", "Light impurities in orthorhombic MoN, at N vacancies", "Light impurities in orthorhombic MoN, between the sites"], "method": "Plane-wave PAW DFT in VASP 6.6.1, in a neutral periodic cell of the ideal crystal, of fixed size, with no spin–orbit coupling. The supercells have no spin, though PBEsol tested the guest's main structures for a moment. The learned potentials PET-OMat-S 1.0 and PET-MAD-S 1.6 proposed structures and shaped the optimiser's steps, and give none of the values. r²SCAN relaxed them with quicker settings: a coarse 2×2×2 k-mesh, a smearing of 0.2 eV, a cutoff of 400 eV, and softer PAW datasets, some with fewer semicore shells. Those also gave the guest's force constants, by central differences with the host held still. Its final energies are single points at 500 eV, with the recommended or harder datasets, on a 6×6×5 mesh in the coarse mesh's density (Harris's energy), extrapolated from a smearing of 0.1 eV to none. For those each structure was given any symmetry that it had within 0.1 Å, and stretched to those datasets' lattice, which was relaxed at 800 eV. r²SCAN+rVV10, PBEsol and RPBE gave single points at those structures on the coarse mesh, stretched to each one's own lattice (for r²SCAN+rVV10 only to first order, by the pressure), and take r²SCAN's correction for the mesh and its force constants. Each relaxed its own gases and elements.", "search": "Each potential relaxed the guest from starts all over the crystal and within 2.8 Å of each vacancy, and shook the lowest forms. Forms with a neighbour of another element in the vacancy, and the guest at that neighbour's site, were also sought. r²SCAN screened the unlike low ones by single points, and relaxed the likeliest. A lower form can be missed, and the guest meets no other defect or guest. Twenty random cases were searched again, harder and from another seed but with the same potentials. They gave no lower interstitial, and one trap that was 0.04 eV lower. ", "definitions": "A solution energy is that of putting one guest atom in the crystal, in the lowest form found, and is positive where that costs energy. It's static unless it has the zero-point energies, of the guest and the gas alone. At a vacancy the guest may take the empty site or lie beside it, and the removed atom joins its own pure element (body-centred cubic Mo; N₂ gas), so those energies are lower in a crystal that is poor in that element, and the sites are not for one equilibrium. A binding energy is that gained when an interstitial guest meets a vacancy that is already there. A solubility is the guests per host atom in equilibrium with 1 bar of each named gas, for an ideal gas and guests that don't meet. Above about −2 it only says how far the guest's activity must fall for the solution to be dilute, and any compound that the guest forms with the host would cap it. Values at a temperature count the guest's own harmonic vibrations and its equivalent places, but not the host's vibrations, expansion, melting or changes of phase, which can be worth a decade or two. A relaxation volume is the defect's swelling of the crystal at a fixed shape: the rise in the cell's pressure times its volume, over the bulk modulus for an even scaling of the perfect crystal. A free crystal's can differ much where the crystal is anisotropic or its atoms shift under pressure, and a small one even in sign. The strain energy is roughly what the even swelling would release, and hasn't been taken off.", "known_errors": "We found no sound measurement for this sort of guest and host, so these values are unchecked. In tests, a still finer mesh moved solution and binding energies by up to 0.07 eV (6%) in eight cases, harder datasets at 600 eV by up to 0.04 eV (1%) in six, and a self-consistent density moved five solution energies by up to 0.03 eV (1%). Seventeen metals' vacancies were within 3% of a second program's. The fine mesh's own correction can be 0.6 eV (20 to 60%), so the other methods, which borrow it, aren't wholly independent. The cell's size wasn't tested. Relaxation volumes come from the coarse mesh, and were up to 12% off for five interstitials, and probably about 20% for copper's vacancy, though one doubtful test gave 50%.", "doubts": ["Some of these results are doubtful; see the notes after them."], "host": {"name": "orthorhombic MoN", "structure": "MnP type, a distortion of the NiAs stacking, as a model of the hexagonal δ phase, which is unstable at 0 K in r²SCAN", "space_group": "Pnma (62)", "r²SCAN lattice constants, Å": [5.625, 2.857, 5.024], "r²SCAN bulk modulus, under a uniform stretch with no relaxation, GPa": 370, "supercell": "96 sites, about 10 Å or more from their images", "formation energy, eV per atom": {"r²SCAN": -0.5, "r²SCAN+rVV10": -0.58, "PBEsol": -0.61, "RPBE": -0.23}, "r²SCAN mean Bader charges, e": {"Mo": 1.46, "N": -1.46}}, "forms": {"as an interstitial": {"solution energy, eV": {"from I₂ gas": {"static": {"r²SCAN": 11.75, "r²SCAN+rVV10": 11.67, "PBEsol": 11.46, "RPBE": 11.38}, "with zero-point energies": {"r²SCAN": 11.79, "r²SCAN+rVV10": 11.71, "PBEsol": 11.5, "RPBE": 11.42}}, "from HI, leaving H₂": {"static": {"r²SCAN": 11.83, "r²SCAN+rVV10": 11.73, "PBEsol": 11.55, "RPBE": 11.42}, "with zero-point energies": {"r²SCAN": 11.87, "r²SCAN+rVV10": 11.77, "PBEsol": 11.58, "RPBE": 11.46}}}, "agreement": "r²SCAN, r²SCAN+rVV10, PBEsol and RPBE put the static solution energy from I₂ gas from 11.38 to 11.75 eV, a spread of 3% of r²SCAN's value.", "log₁₀ of the solubility in this form": {"under I₂": {"100 °C": {"r²SCAN": -164.5, "r²SCAN+rVV10": -163.5, "PBEsol": -160.8, "RPBE": -159.8}, "400 °C": {"r²SCAN": -93.5, "r²SCAN+rVV10": -92.9, "PBEsol": -91.6, "RPBE": -91.0}, "800 °C": {"r²SCAN": -60.5, "r²SCAN+rVV10": -60.1, "PBEsol": -59.4, "RPBE": -59.0}}, "under HI and H₂": {"100 °C": {"r²SCAN": -166.2, "r²SCAN+rVV10": -165.0, "PBEsol": -162.6, "RPBE": -161.0}, "400 °C": {"r²SCAN": -94.6, "r²SCAN+rVV10": -94.0, "PBEsol": -92.8, "RPBE": -91.9}, "800 °C": {"r²SCAN": -61.3, "r²SCAN+rVV10": -61.0, "PBEsol": -60.3, "RPBE": -59.7}}}, "r²SCAN's lowest form": {"form": "The guest is on a site of N, 0.04 Å from its centre. Site with no atom of its own within 0.7 Å: N (3.4 Å from the guest). An atom of N (2.7 Å from the guest) lies off the sites, or shares one. An atom of N (3.9 Å from the guest) lies off the sites, or shares one.", "guest's nearest atoms' distances, Å": {"Mo": [2.47, 2.48, 2.48, 2.52, 2.53, 2.53], "N": [2.75, 2.86, 2.9, 2.95, 2.96, 2.96, 3.03, 3.09, 3.14]}, "guest's Bader charge, e": -0.28, "guest's Bader volume, Å³": 17.5, "quanta of the guest's vibrations, meV": [30, 31, 32], "relaxation volume, Å³": 29.8, "strain energy of the fixed cell, eV": 1.06, "atoms around the guest (x y z from it, Å)": "Mo -1.40 1.71 -1.11; Mo -1.39 -0.05 2.05; Mo -1.43 -1.68 -1.14; Mo 1.64 1.68 -0.92; Mo 1.54 -1.65 -1.15; Mo 1.60 0.23 1.94; N 2.25 -1.37 0.78; N 0.02 -2.86 -0.03; N 0.02 2.90 0.00; N 0.17 1.47 -2.55; N 0.19 -1.42 2.59; N 0.10 1.48 2.56; N 0.07 -1.46 -2.65; N -2.62 -1.43 0.79; N -2.64 1.47 0.86; N -2.76 0.03 -1.76; N 2.86 0.01 -1.73; N 3.03 1.42 0.78"}, "other low forms": [{"static energy over that form, eV": {"r²SCAN": 0.01, "r²SCAN+rVV10": 0.03, "PBEsol": 0.21, "RPBE": 0.15}, "in r²SCAN": {"form": "The guest is on a site of N, 0.15 Å from its centre. Site with no atom of its own within 0.7 Å: N (2.8 Å from the guest). An atom of N (2.8 Å from the guest) lies off the sites, or shares one. An atom of N (2.9 Å from the guest) lies off the sites, or shares one.", "guest's nearest atoms' distances, Å": {"Mo": [2.47, 2.49, 2.49, 2.49, 2.53, 2.54], "N": [2.84, 2.86, 2.87, 2.88, 2.93, 3.03, 3.04, 3.05, 3.11]}, "guest's Bader charge, e": -0.3, "guest's Bader volume, Å³": 17.6, "quanta of the guest's vibrations, meV": [29, 31, 33], "relaxation volume, Å³": 30.6, "strain energy of the fixed cell, eV": 1.12, "atoms around the guest (x y z from it, Å)": "Mo -1.36 1.66 1.22; Mo 1.86 -0.24 -1.63; Mo -1.50 -0.19 -1.98; Mo -1.35 -1.72 1.21; Mo 1.70 -1.64 0.91; Mo 1.68 1.63 0.98; N -0.42 1.42 -2.42; N 0.11 2.86 0.12; N 0.05 -2.87 0.09; N 0.23 -1.40 -2.51; N 0.93 1.41 -2.40; N 0.23 -1.53 2.60; N -2.59 1.44 -0.71; N 0.20 1.45 2.67; N -2.64 -1.49 -0.71; N -2.71 -0.03 1.83; N 2.90 -0.06 1.83; N 3.07 1.39 -0.67"}}, {"static energy over that form, eV": {"r²SCAN": 0.07, "r²SCAN+rVV10": 0.11, "PBEsol": 0.36, "RPBE": 0.23}, "in r²SCAN": {"form": "The guest is on a site of N, 0.15 Å from its centre. Site with no atom of its own within 0.7 Å: N (2.8 Å from the guest). An atom of N (2.8 Å from the guest) lies off the sites, or shares one. An atom of N (2.9 Å from the guest) lies off the sites, or shares one.", "guest's nearest atoms' distances, Å": {"Mo": [2.45, 2.48, 2.48, 2.5, 2.53, 2.54], "N": [2.8, 2.83, 2.93, 2.93, 2.94, 2.98, 2.99, 3.07, 3.1, 3.17]}, "guest's Bader charge, e": -0.28, "guest's Bader volume, Å³": 17.4, "quanta of the guest's vibrations, meV": [30, 31, 33], "relaxation volume, Å³": 31.1, "strain energy of the fixed cell, eV": 1.16, "atoms around the guest (x y z from it, Å)": "Mo 1.30 1.79 -1.06; Mo 1.26 0.04 2.13; Mo 1.47 -1.80 -0.88; Mo -1.87 -1.54 -0.61; Mo -1.78 -0.01 1.80; Mo -1.75 1.68 -0.75; N -0.16 -2.80 0.07; N 0.38 -1.33 -2.47; N -0.96 -1.34 -2.42; N -0.28 1.54 -2.48; N -0.11 2.93 0.06; N -0.28 -1.36 2.64; N -0.27 1.50 2.58; N 2.50 1.54 0.89; N 2.61 -1.35 0.99; N 2.67 0.05 -1.71; N -2.99 0.10 -1.62; Mo 1.20 -2.72 1.84"}}]}, "at the Mo vacancy": {"lone vacancy's formation energy, eV": {"r²SCAN": 0.98, "r²SCAN+rVV10": 1.16, "PBEsol": 1.38, "RPBE": 0.69}, "solution energy, with the making of the vacancy, eV": {"from I₂ gas": {"static": {"r²SCAN": 8.31, "r²SCAN+rVV10": 8.16, "PBEsol": 8.02, "RPBE": 8.11}, "with zero-point energies": {"r²SCAN": 8.34, "r²SCAN+rVV10": 8.18, "PBEsol": 8.04, "RPBE": 8.13}}, "from HI, leaving H₂": {"static": {"r²SCAN": 8.39, "r²SCAN+rVV10": 8.23, "PBEsol": 8.1, "RPBE": 8.15}, "with zero-point energies": {"r²SCAN": 8.41, "r²SCAN+rVV10": 8.25, "PBEsol": 8.12, "RPBE": 8.17}}}, "binding energy, eV": {"static": {"r²SCAN": 4.42, "r²SCAN+rVV10": 4.67, "PBEsol": 4.83, "RPBE": 3.96}, "with zero-point energies": {"r²SCAN": 4.43, "r²SCAN+rVV10": 4.68, "PBEsol": 4.84, "RPBE": 3.98}}, "agreement": "r²SCAN, r²SCAN+rVV10, PBEsol and RPBE put the static binding energy from 3.96 to 4.83 eV, a spread of 20% of r²SCAN's value.", "log₁₀ of the vacancies per host atom that would trap half of the guests": {"100 °C": {"r²SCAN": -60.0, "r²SCAN+rVV10": -63.5, "PBEsol": -65.8, "RPBE": -54.1}, "400 °C": {"r²SCAN": -33.3, "r²SCAN+rVV10": -35.3, "PBEsol": -36.7, "RPBE": -30.2}, "800 °C": {"r²SCAN": -21.0, "r²SCAN+rVV10": -22.2, "PBEsol": -23.2, "RPBE": -19.1}}, "in r²SCAN": {"form": "The guest is on a site of Mo, 0.32 Å from its centre.", "guest's nearest atoms' distances, Å": {"N": [2.24, 2.38, 2.38, 2.49, 2.49, 2.7], "Mo": [2.57, 2.57, 2.9, 2.9]}, "guest's Bader charge, e": 0.76, "guest's Bader volume, Å³": 16.1, "quanta of the guest's vibrations, meV": [18, 19, 22], "relaxation volume, Å³": 12.0, "strain energy of the fixed cell, eV": 0.17, "atoms around the guest (x y z from it, Å)": "N 1.83 0.00 1.29; N -1.71 -1.57 0.50; N -1.71 1.57 0.50; N 1.43 1.51 -1.37; N 1.43 -1.51 -1.37; Mo -0.01 -1.57 2.04; Mo -0.01 1.57 2.04; N -1.44 0.00 -2.28; Mo 2.82 0.00 -0.66; Mo -2.84 0.00 -0.62; Mo 0.00 2.97 -0.34; Mo 0.00 -2.97 -0.34; N -1.29 0.00 2.94; Mo 0.03 1.49 -3.11; Mo 0.03 -1.49 -3.11; N 1.53 2.86 1.18; N 1.53 -2.86 1.18"}}, "at the N vacancy": {"lone vacancy's formation energy, eV": {"r²SCAN": 2.12, "r²SCAN+rVV10": 2.32, "PBEsol": 2.32, "RPBE": 1.45}, "solution energy, with the making of the vacancy, eV": {"from I₂ gas": {"static": {"r²SCAN": 9.82, "r²SCAN+rVV10": 9.82, "PBEsol": 9.76, "RPBE": 9.23}, "with zero-point energies": {"r²SCAN": 9.86, "r²SCAN+rVV10": 9.86, "PBEsol": 9.8, "RPBE": 9.27}}, "from HI, leaving H₂": {"static": {"r²SCAN": 9.9, "r²SCAN+rVV10": 9.88, "PBEsol": 9.84, "RPBE": 9.27}, "with zero-point energies": {"r²SCAN": 9.94, "r²SCAN+rVV10": 9.92, "PBEsol": 9.88, "RPBE": 9.31}}}, "binding energy, eV": {"static": {"r²SCAN": 4.05, "r²SCAN+rVV10": 4.17, "PBEsol": 4.02, "RPBE": 3.6}, "with zero-point energies": {"r²SCAN": 4.05, "r²SCAN+rVV10": 4.17, "PBEsol": 4.02, "RPBE": 3.59}}, "agreement": "r²SCAN, r²SCAN+rVV10, PBEsol and RPBE put the static binding energy from 3.60 to 4.17 eV, a spread of 14% of r²SCAN's value.", "log₁₀ of the vacancies per host atom that would trap half of the guests": {"100 °C": {"r²SCAN": -54.4, "r²SCAN+rVV10": -56.2, "PBEsol": -54.3, "RPBE": -48.5}, "400 °C": {"r²SCAN": -30.0, "r²SCAN+rVV10": -31.0, "PBEsol": -30.1, "RPBE": -26.9}, "800 °C": {"r²SCAN": -18.6, "r²SCAN+rVV10": -19.3, "PBEsol": -18.8, "RPBE": -16.8}}, "in r²SCAN": {"form": "The guest is on a site of N, 0.11 Å from its centre.", "guest's nearest atoms' distances, Å": {"Mo": [2.45, 2.46, 2.46, 2.5, 2.52, 2.53], "N": [2.88, 2.89, 2.91, 2.95, 2.96, 3.01, 3.03, 3.09]}, "guest's Bader charge, e": -0.32, "guest's Bader volume, Å³": 17.5, "quanta of the guest's vibrations, meV": [31, 32, 33], "relaxation volume, Å³": 21.0, "strain energy of the fixed cell, eV": 0.52, "atoms around the guest (x y z from it, Å)": "Mo -1.34 1.71 -1.14; Mo -1.32 -1.72 -1.15; Mo -1.30 -0.02 2.09; Mo 1.77 -0.10 1.77; Mo 1.73 -1.64 -0.83; Mo 1.72 1.64 -0.85; N 0.09 -2.88 -0.01; N 0.09 2.89 -0.02; N 0.24 1.42 2.53; N 0.24 1.46 -2.55; N 0.24 -1.45 2.56; N 0.23 -1.50 -2.59; N -2.53 1.45 0.81; N -2.58 -1.46 0.86; N -2.69 -0.01 -1.76; N 2.91 -0.02 -1.73; Mo -1.21 0.02 -3.27; N 3.09 1.41 0.81"}}}, "notes_on_the_results": {"doubts": ["The fixed cell holds 1.06 eV of strain with the lowest interstitial, and in a larger one its energy would probably be lower by half of that or more.", "The fixed cell holds 0.52 eV of strain with the guest at the N vacancy, and in a larger one its energy would probably be lower by half of that or more."]}, "run_times": ["a perfect crystal, relaxed in r²SCAN in VASP, 3 runs (1 to 8 atoms): 80 to 1,858 s each on 32 vCPUs (AMD EPYC).", "a perfect crystal, relaxed in PBEsol in VASP, 2 runs (1 to 8 atoms): 40 to 996 s each on 32 vCPUs (AMD EPYC).", "a perfect crystal, relaxed in RPBE in VASP, 2 runs (1 to 8 atoms): 49 to 1,323 s each on 32 vCPUs (AMD EPYC).", "a perfect crystal, relaxed in r²SCAN+rVV10 in VASP, 2 runs (1 to 8 atoms): 50 to 1,572 s each on 32 vCPUs (AMD EPYC).", "a reference gas, relaxed in r²SCAN in VASP, with its vibrations, 4 runs (2 atoms): 191 to 381 s each on 16 vCPUs (AMD EPYC, Intel Xeon).", "a reference gas, relaxed in PBEsol in VASP, with its vibrations, 4 runs (2 atoms): 65 to 195 s each on 16 vCPUs (AMD EPYC).", "a reference gas, relaxed in RPBE in VASP, with its vibrations, 4 runs (2 atoms): 65 to 185 s each on 16 vCPUs (AMD EPYC).", "a reference gas, relaxed in r²SCAN+rVV10 in VASP, with its vibrations, 4 runs (2 atoms): 435 to 1,448 s each on 16 vCPUs (AMD EPYC, Intel Xeon).", "single points in r²SCAN and r²SCAN+rVV10 in VASP, with Bader charges by critic2, and r²SCAN's levels on the fine mesh, 11 runs (95 to 97 atoms): 2,908 to 12,230 s each on 32 vCPUs (AMD EPYC, Intel Xeon).", "a PBEsol single point in VASP, on the coarse mesh, 11 runs (95 to 97 atoms): 375 to 1,183 s each on 16 vCPUs (AMD EPYC, Intel Xeon).", "a RPBE single point in VASP, on the coarse mesh, 11 runs (95 to 97 atoms): 440 to 665 s each on 16 vCPUs (AMD EPYC, Intel Xeon).", "a search for forms and paths with the learned potential PET-OMat-S 1.0, which only proposes structures (97 atoms): 3,325 s on 8 vCPUs (AMD EPYC).", "a search for forms and paths with the learned potential PET-MAD-S 1.6, which only proposes structures (97 atoms): 3,374 s on 8 vCPUs (AMD EPYC).", "the choice of the next runs, with any further paths from the learned potential PET-OMat-S 1.0, 19 runs: 3 to 224 s each on 4 vCPUs (AMD EPYC, Intel Xeon).", "a r²SCAN single point in VASP, to screen a proposed structure, 150 runs (95 to 97 atoms): 336 to 1,269 s each on 16 vCPUs (AMD EPYC, Intel Xeon).", "a r²SCAN relaxation in VASP, with the guest's force constants, 5 runs (96 to 97 atoms): 2,221 to 2,861 s each on 32 vCPUs (AMD EPYC, Intel Xeon).", "a r²SCAN search for a saddle in VASP, with the guest's force constants and a descent to its ends, 7 runs (97 atoms): 3,331 to 8,508 s each on 32 vCPUs (AMD EPYC, Intel Xeon).", "a r²SCAN search for a saddle in VASP, from an elastic band, with the guest's force constants and a descent to its ends (97 atoms): 33,179 s on 32 vCPUs (Intel Xeon).", "PBEsol single points in VASP, with and without spin, 4 runs (96 to 97 atoms): 832 to 1,412 s each on 16 vCPUs (AMD EPYC, Intel Xeon).", "a search for single sites' forms with the learned potential PET-MAD-S 1.6, which only proposes structures, 2 runs (95 atoms): 466 to 624 s each on 4 vCPUs (AMD EPYC).", "a search for single sites' forms with the learned potential PET-OMat-S 1.0, which only proposes structures, 2 runs (95 atoms): 341 to 469 s each on 4 vCPUs (AMD EPYC).", "a r²SCAN relaxation in VASP, 2 runs (95 atoms): 708 to 2,283 s each on 32 vCPUs (Intel Xeon).", "a search for the guest's forms at a vacancy with the learned potential PET-OMat-S 1.0, which only proposes structures, 4 runs (96 atoms): 137 to 379 s each on 8 vCPUs (AMD EPYC, Intel Xeon).", "a search for the guest's forms at a vacancy with the learned potential PET-MAD-S 1.6, which only proposes structures, 2 runs (96 atoms): 260 to 317 s each on 8 vCPUs (Intel Xeon)."]}